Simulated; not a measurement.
{"material": "P6₃/mmc Co(10-11) on Imma MgB₇(011)", "family": "metals on semiconductors and insulators", "design": {"substrate": "MgB7", "film": "Co", "fit": 1}, "method": "One abrupt interface between two stoichiometric slabs in vacuum, at 0 K, with the film strained to the substrate. Indices are on the axes of each space group's standard setting. Each crystal was relaxed beforehand in r²SCAN+rVV10 in VASP. The learned potential PET-MAD ranked its faces and endings, and with D3 chose the arrangement, and but for magnetic metals and some other magnets set the film's thinning and inner displacements and each slab's far face, which DFT holds as they are. r²SCAN+rVV10 in our DFT code (PAW, 480 eV, dipole correction) relaxed up to 6 Å on each side of the interface, and the same atoms of each slab alone, for up to three pairs of endings. The values are those of the pair with the highest work of separation less the cost of its two cuts, which is the potential's less what the bare slabs gain in DFT. Band edges are those of the unstrained bulk crystals in HSE06, plus any spin–orbit shift from r²SCAN in VASP, lined up by the atoms' potentials in each slab's middle, and followed to the interface along any field there.", "check_against_measurements": {"summary": "The barriers were compared with published measurements on 249 pairs, whatever face was measured and with a pair's two barriers related by its measured gap, and were 0.45 eV off for electrons and 0.53 for holes (root mean square), with the largest misses on wide gaps. Their differences between two substrates under one metal beat predicting none, though for electrons only narrowly without the gaps of over 5 eV, but those between two metals on one substrate didn't: they were 0.44 eV off against 0.38, though 70% of those measured at 0.2 eV or more had the right sign. The works were compared with those of 62 pairs, mostly from liquid drops on ceramics or glass and then raised by 28% (the median by which the solid metals' calculated surface energies exceed their liquids' measured surface tensions), and were 0.76 J/m² too high on average, most of all on nitrides, SiC and diamond, and their differences were worse than predicting none (1.04 against 0.54 J/m²). The dipole is unchecked. Where two metals' barriers were calculated to differ by 0.65 eV or more, the measured difference was typically a third of that, so a ranking of metals is the calculation's, and may not hold in real contacts. The 25 electron barriers that were calculated at 0.6 eV or less, with 1.5 eV or more for holes, were 0.5 eV too low on average. About a fifth of the library was added after this comparison: most of its magnets, ordered alloys and semimetals, every crystal of over 24 atoms, and those with Pr, Nd or a noble gas. Eleven electron barriers with those metals, seven of them Cr's, were then 0.77 eV off, or 0.43 without Cr on BN, which was 2.2 eV too low. Three more were stopped unfinished.", "properties": {"electron barrier": {"bar": "missed, with an error in a change of substrate of 0.63 eV, against a bar of 0.40 and 1.31 for predicting no change", "least_change_taken_as_resolved": "0.65 eV"}, "hole barrier": {"bar": "missed, with an error in a change of substrate of 0.80 eV, against a bar of 0.40 and 1.71 for predicting no change", "least_change_taken_as_resolved": "0.8 eV"}}, "failed": {"a barrier's change between two metals on one substrate": "an error of 0.44 eV, against a bar of 0.40 and 0.38 for predicting no change", "work of separation": "an error in a change of 1.04 J/m², against a bar of 0.45 and 0.54 for predicting no change"}}, "known_limit": "Against measurements of liquid metals on crystals with a gap, this method's works of separation did worse than predicting no change. They are those of ideal, clean faces, and can be many times the measured ones, above all on diamond, SiC and nitrides. Our DFT code often warns that a k-mesh, which is shifted off Γ, lacks the crystal's symmetry. For 107 bulk crystals with that warning, the HSE06 gaps were within 0.1 eV of VASP's. Its effect on the slabs is untested.", "warnings": ["Only those faces of MgB₇ that have small cells were tried, so it may have one of lower energy.", "Nothing tests whether the two crystals would react, or whether this interface could be grown. Other faces, endings or oxygen contents can give very different values."], "caution": "Some of these results are doubtful; see the notes after them.", "substrate": {"formula": "MgB7", "space_group": "Imma", "lattice_lengths_A": [5.954, 10.416, 8.092], "face": "(011)", "cells_in_the_ending": 1, "outer_planes_before_relaxing": "MgB₅, B₄ at 1.1 Å, B at 1.3 Å, B at 2.0 Å", "hse06_gap_eV": 2.15, "r2scan_rvv10_gap_without_spin_orbit_coupling_eV": 1.67, "spin_orbit_coupling_included": false, "bare_ionisation_energy_eV": 5.92, "bare_electron_affinity_eV": 3.77}, "film": {"formula": "Co", "space_group": "P6_3/mmc", "lattice_lengths_A": [2.466, 2.466, 4.003], "face": "(10-11)", "cells_in_the_ending": 1, "outer_planes_before_relaxing": "Co, Co at 0.3 Å, Co at 1.9 Å, Co at 2.2 Å", "note": "The lattice lengths are the unstrained crystal's, and the bare levels the strained film's.", "bare_work_function_eV": 4.8}, "fit": "7 cells of Co(10-11) on 2 of MgB₇(011), with [1-10-1] along [100], in 78.5 Å² and 290 atoms; the film is strained by +3.6% and −3.2% in the plane and −0.2% along its normal", "values": {"electron_barrier_eV": 1.17, "hole_barrier_eV": 0.98, "work_of_separation_J_per_m2": 4.03, "shortest_distance_across_A": 1.99, "interface_dipole_eV": -0.14}, "standard_errors": {}, "definitions": {"electron_barrier_eV": "The substrate's conduction edge less the Fermi level.", "hole_barrier_eV": "The Fermi level less the substrate's valence edge.", "work_of_separation_J_per_m2": "The energy to part the interface into two relaxed slabs, with the film still strained.", "shortest_distance_across_A": "The shortest distance between an atom of the substrate and one of the film.", "interface_dipole_eV": "How far joining raises the film's levels against the substrate's, from where a common vacuum level puts them."}, "search": ["the learned potential PET-MAD, with D3's dispersion, relaxed 32 placings, and has a work of separation of 4.33 J/m² for this one", "MgB₇ ends, before relaxing and in one cell of its face, in MgB₅, B₄ at 1.1 Å, B at 1.3 Å, B at 2.0 Å", "Co ends, before relaxing and in one cell of its face, in Co, Co at 0.3 Å, Co at 1.9 Å, Co at 2.2 Å", "the potential has no spin, and was given Ni in place of Co", "in the search, ferromagnetic Co kept its bulk's structure throughout"], "other_endings": [], "bonding": "shortest distance across 1.99 Å (Co–B, the film's atom first); contacts within 1.17 times their covalent radii and 0.7 Å of both atoms' shortest: Co–B 31.8 per nm² at 1.99–2.45 Å, Co–Mg 8.9 per nm² at 2.41–2.77 Å", "structure": {"cell_A": [[5.954, 0.0, 0.0], [0.0, 13.19, 0.0], [0.0, 0.0, 44.8]], "symbols": "B B Mg B B B B B B B B B B B B Mg Mg B B B B B B B B B B B B Mg B B B B Mg B B B B B B B B B B B B Mg Mg B B B B B B B B B B B B Mg B B B B Mg B B B B B B B B B B B B Mg Mg B B B B B B B B B B B B Mg B B B B Mg B B B B B B B B B B B B Mg Mg B B B B B B B B B B B B Mg B B B B Mg B B B B B B B B B B B B Mg Mg B B B B B B B B B B B B Mg B B B B Mg B B B B B B B B B B B B Mg Mg B B B B B B B B B B B B Mg B B Co Co Co Co Co Co Co Co Co Co Co Co Co Co Co Co Co Co Co Co Co Co Co Co Co Co Co Co Co Co Co Co Co Co Co Co Co Co Co Co Co Co Co Co Co Co Co Co Co Co Co Co Co Co Co Co Co Co Co Co Co Co Co Co Co Co Co Co Co Co Co Co Co Co Co Co Co Co Co Co Co Co Co Co Co Co Co Co Co Co Co Co Co Co Co Co Co Co", "substrate_atoms": 192, "positions_from_the_learned_potential_A": [[3.83, 2.18, 7.01], [2.13, 2.18, 7.02], [3.0, 4.42, 7.16], [1.6, 0.4, 7.06], [4.36, 0.41, 7.06], [5.95, 5.99, 7.3], [0.0, 0.29, 7.59], [2.98, 1.0, 7.94], [0.91, 2.99, 7.99], [5.04, 2.99, 7.99], [0.0, 4.53, 8.23], [5.95, 1.72, 8.81], [1.45, 4.09, 9.27], [4.51, 4.1, 9.27], [2.98, 4.87, 9.4], [4.44, 6.51, 9.36], [1.51, 6.5, 9.36], [2.98, 1.47, 9.7], [4.49, 2.37, 9.66], [1.47, 2.37, 9.66], [0.0, 4.81, 10.08], [0.0, 1.98, 10.65], [5.04, 3.52, 10.92], [0.92, 3.52, 10.92], [2.98, 5.56, 11.01], [5.95, 6.39, 10.96], [0.0, 0.64, 11.74], [4.45, 6.16, 11.86], [1.51, 6.16, 11.86], [2.98, 1.88, 11.91], [2.05, 4.41, 12.01], [3.9, 4.41, 12.01], [0.93, 0.48, 13.28], [5.03, 0.48, 13.28], [0.0, 3.01, 13.38], [1.51, 5.32, 13.43], [4.45, 5.32, 13.43], [2.98, 4.25, 13.55], [0.0, 5.15, 14.29], [2.98, 5.94, 14.3], [3.9, 1.35, 14.39], [2.05, 1.35, 14.39], [2.98, 2.88, 14.62], [2.98, 0.07, 15.24], [4.45, 2.5, 15.63], [1.51, 2.5, 15.63], [0.0, 3.37, 15.67], [1.49, 4.93, 15.84], [4.47, 4.93, 15.84], [2.98, 6.49, 16.01], [1.51, 0.77, 16.06], [4.45, 0.77, 16.06], [2.98, 3.19, 16.44], [2.98, 0.38, 17.06], [2.05, 1.92, 17.29], [3.9, 1.92, 17.29], [0.0, 3.92, 17.38], [2.98, 4.71, 17.39], [0.0, 5.6, 18.13], [1.47, 4.53, 18.25], [4.48, 4.53, 18.25], [0.0, 0.25, 18.3], [5.03, 2.78, 18.4], [0.93, 2.78, 18.4], [0.93, 5.45, 19.67], [5.03, 5.45, 19.67], [2.98, 1.38, 19.77], [4.48, 3.69, 19.82], [1.47, 3.69, 19.82], [0.0, 2.62, 19.94], [2.97, 3.48, 20.74], [0.0, 4.29, 20.7], [3.9, 6.32, 20.77], [2.05, 6.32, 20.78], [0.01, 1.29, 21.02], [2.98, 5.05, 21.64], [1.47, 0.9, 22.0], [4.5, 0.91, 22.02], [2.97, 1.78, 22.07], [4.45, 3.34, 22.36], [1.51, 3.35, 22.41], [5.95, 4.91, 22.35], [1.51, 5.75, 22.45], [4.44, 5.77, 22.44], [0.03, 1.57, 22.89], [3.0, 5.36, 23.48], [5.06, 0.28, 23.62], [0.94, 0.25, 23.62], [2.99, 2.23, 23.94], [5.93, 3.08, 24.0], [2.96, 4.01, 24.6], [4.38, 2.78, 24.81], [1.44, 3.26, 24.98], [5.93, 5.49, 24.49], [2.15, 0.76, 24.71], [3.94, 0.96, 24.75], [0.85, 8.77, 7.01], [5.11, 8.77, 7.02], [0.02, 11.01, 7.16], [4.58, 7.0, 7.06], [1.38, 7.01, 7.06], [2.98, 12.58, 7.3], [2.98, 6.88, 7.59], [0.0, 7.6, 7.94], [3.89, 9.58, 7.99], [2.07, 9.58, 7.99], [2.98, 11.12, 8.23], [2.98, 8.31, 8.81], [4.43, 10.69, 9.27], [1.53, 10.69, 9.27], [0.0, 11.46, 9.4], [1.46, 13.1, 9.36], [4.49, 13.1, 9.36], [0.0, 8.07, 9.7], [1.51, 8.96, 9.66], [4.44, 8.96, 9.66], [2.98, 11.4, 10.08], [2.98, 8.57, 10.65], [2.06, 10.12, 10.92], [3.9, 10.12, 10.92], [5.95, 12.15, 11.01], [2.98, 12.98, 10.96], [2.98, 7.23, 11.74], [1.47, 12.76, 11.86], [4.48, 12.76, 11.86], [0.0, 8.47, 11.91], [5.03, 11.0, 12.01], [0.93, 11.0, 12.01], [3.9, 7.08, 13.28], [2.05, 7.08, 13.28], [2.98, 9.61, 13.38], [4.48, 11.92, 13.43], [1.47, 11.92, 13.43], [0.0, 10.85, 13.55], [2.98, 11.74, 14.29], [0.0, 12.53, 14.3], [0.93, 7.94, 14.39], [5.03, 7.94, 14.39], [0.0, 9.47, 14.62], [0.0, 6.67, 15.24], [1.47, 9.09, 15.63], [4.48, 9.09, 15.63], [2.98, 9.96, 15.67], [4.47, 11.52, 15.84], [1.49, 11.52, 15.84], [0.0, 13.08, 16.01], [4.48, 7.36, 16.06], [1.47, 7.36, 16.06], [0.0, 9.78, 16.44], [0.0, 6.98, 17.06], [5.03, 8.51, 17.29], [0.93, 8.51, 17.29], [2.98, 10.51, 17.38], [0.0, 11.3, 17.39], [2.98, 12.2, 18.13], [4.45, 11.13, 18.25], [1.51, 11.13, 18.25], [2.98, 6.84, 18.3], [2.05, 9.37, 18.4], [3.9, 9.37, 18.4], [3.9, 12.04, 19.67], [2.05, 12.04, 19.67], [0.0, 7.98, 19.77], [1.51, 10.29, 19.82], [4.45, 10.29, 19.82], [2.98, 9.22, 19.94], [5.95, 10.09, 20.68], [2.98, 10.89, 20.65], [0.93, 12.94, 20.74], [5.03, 12.95, 20.75], [2.97, 7.86, 21.01], [0.0, 11.65, 21.57], [4.44, 7.49, 22.01], [1.5, 7.48, 22.02], [5.95, 8.36, 22.04], [1.48, 9.92, 22.24], [4.47, 9.92, 22.25], [2.98, 11.48, 22.24], [4.5, 12.34, 22.37], [1.47, 12.33, 22.36], [2.97, 8.16, 22.82], [0.02, 11.95, 23.39], [2.06, 6.91, 23.7], [3.88, 6.92, 23.69], [5.93, 8.92, 23.84], [2.97, 9.63, 23.77], [5.93, 10.61, 24.49], [1.49, 9.62, 24.59], [4.47, 9.6, 24.67], [3.15, 11.79, 24.3], [4.92, 7.76, 24.84], [0.86, 7.72, 24.79], [1.78, 6.94, 37.79], [4.21, 7.31, 37.47], [4.43, 9.14, 35.91], [2.6, 7.63, 35.59], [4.53, 7.58, 34.03], [2.7, 6.06, 33.71], [2.92, 7.89, 32.15], [1.09, 6.37, 31.83], [3.02, 6.32, 30.27], [3.74, 8.57, 29.95], [1.41, 6.64, 28.39], [3.84, 7.01, 28.07], [4.06, 8.84, 26.51], [2.23, 7.32, 26.19], [2.63, 12.6, 37.79], [5.06, 12.96, 37.47], [5.28, 1.61, 35.91], [3.45, 0.09, 35.59], [5.38, 0.04, 34.03], [3.55, 11.71, 33.71], [3.77, 0.35, 32.15], [1.94, 12.03, 31.83], [3.87, 11.98, 30.27], [4.59, 1.04, 29.95], [2.26, 12.29, 28.39], [4.69, 12.66, 28.07], [4.91, 1.3, 26.51], [3.08, 12.97, 26.19], [0.08, 8.83, 37.79], [2.51, 9.2, 37.47], [2.73, 11.03, 35.91], [0.9, 9.51, 35.59], [2.82, 9.46, 34.03], [1.0, 7.94, 33.71], [1.22, 9.78, 32.15], [5.35, 8.26, 31.83], [1.32, 8.21, 30.27], [2.04, 10.46, 29.95], [5.67, 8.52, 28.39], [2.14, 8.89, 28.07], [2.36, 10.72, 26.51], [0.53, 9.21, 26.19], [0.93, 1.29, 37.79], [3.36, 1.66, 37.47], [3.58, 3.49, 35.91], [1.75, 1.97, 35.59], [3.68, 1.92, 34.03], [1.85, 0.41, 33.71], [2.07, 2.24, 32.15], [0.24, 0.72, 31.83], [2.17, 0.67, 30.27], [2.89, 2.92, 29.95], [0.56, 0.99, 28.39], [2.99, 1.35, 28.07], [3.21, 3.19, 26.51], [1.38, 1.67, 26.19], [4.33, 10.71, 37.79], [0.8, 11.08, 37.47], [1.03, 12.91, 35.91], [5.15, 11.4, 35.59], [1.12, 11.34, 34.03], [5.25, 9.83, 33.71], [5.47, 11.66, 32.15], [3.65, 10.14, 31.83], [5.57, 10.09, 30.27], [0.34, 12.34, 29.95], [3.96, 10.41, 28.39], [0.44, 10.77, 28.07], [0.66, 12.61, 26.51], [4.79, 11.09, 26.19], [5.18, 3.18, 37.79], [1.66, 3.54, 37.47], [1.88, 5.38, 35.91], [0.05, 3.86, 35.59], [1.97, 3.81, 34.03], [0.15, 2.29, 33.71], [0.37, 4.12, 32.15], [4.5, 2.61, 31.83], [0.47, 2.55, 30.27], [1.19, 4.81, 29.95], [4.82, 2.87, 28.39], [1.29, 3.24, 28.07], [1.51, 5.07, 26.51], [5.64, 3.55, 26.19], [3.48, 5.06, 37.79], [5.91, 5.43, 37.47], [0.18, 7.26, 35.91], [4.3, 5.74, 35.59], [0.27, 5.69, 34.03], [4.4, 4.17, 33.71], [4.62, 6.01, 32.15], [2.8, 4.49, 31.83], [4.72, 4.44, 30.27], [5.44, 6.69, 29.95], [3.11, 4.75, 28.39], [5.54, 5.12, 28.07], [5.76, 6.95, 26.51], [3.94, 5.44, 26.19]], "relaxed_positions_A": [[3.83, 2.18, 7.01], [2.13, 2.18, 7.02], [3.0, 4.42, 7.16], [1.6, 0.4, 7.06], [4.36, 0.41, 7.06], [5.95, 5.99, 7.3], [0.0, 0.29, 7.59], [2.98, 1.0, 7.94], [0.91, 2.99, 7.99], [5.04, 2.99, 7.99], [0.0, 4.53, 8.23], [5.95, 1.72, 8.81], [1.45, 4.09, 9.27], [4.51, 4.1, 9.27], [2.98, 4.87, 9.4], [4.44, 6.51, 9.36], [1.51, 6.5, 9.36], [2.98, 1.47, 9.7], [4.49, 2.37, 9.66], [1.47, 2.37, 9.66], [0.0, 4.81, 10.08], [0.0, 1.98, 10.65], [5.04, 3.52, 10.92], [0.92, 3.52, 10.92], [2.98, 5.56, 11.01], [5.95, 6.39, 10.96], [0.0, 0.64, 11.74], [4.45, 6.16, 11.86], [1.51, 6.16, 11.86], [2.98, 1.88, 11.91], [2.05, 4.41, 12.01], [3.9, 4.41, 12.01], [0.93, 0.48, 13.28], [5.03, 0.48, 13.28], [0.0, 3.01, 13.38], [1.51, 5.32, 13.43], [4.45, 5.32, 13.43], [2.98, 4.25, 13.55], [0.0, 5.15, 14.29], [2.98, 5.94, 14.3], [3.9, 1.35, 14.39], [2.05, 1.35, 14.39], [2.98, 2.88, 14.62], [2.98, 0.07, 15.24], [4.45, 2.5, 15.63], [1.51, 2.5, 15.63], [0.0, 3.37, 15.67], [1.49, 4.93, 15.84], [4.47, 4.93, 15.84], [2.98, 6.49, 16.01], [1.51, 0.77, 16.06], [4.45, 0.77, 16.06], [2.98, 3.19, 16.44], [2.98, 0.38, 17.06], [2.05, 1.92, 17.29], [3.9, 1.92, 17.29], [0.0, 3.92, 17.38], [2.98, 4.71, 17.39], [0.0, 5.6, 18.13], [1.47, 4.53, 18.25], [4.48, 4.53, 18.25], [0.0, 0.25, 18.3], [5.03, 2.78, 18.4], [0.93, 2.78, 18.4], [0.93, 5.45, 19.67], [5.03, 5.45, 19.67], [2.98, 1.38, 19.77], [4.48, 3.69, 19.82], [1.47, 3.69, 19.82], [0.0, 2.62, 19.94], [2.98, 3.52, 20.71], [0.0, 4.29, 20.68], [3.91, 6.33, 20.78], [2.05, 6.33, 20.78], [-0.0, 1.28, 21.01], [2.98, 5.05, 21.64], [1.47, 0.9, 22.01], [4.49, 0.91, 22.02], [2.97, 1.78, 22.08], [4.45, 3.34, 22.34], [1.49, 3.34, 22.34], [5.95, 4.92, 22.32], [1.52, 5.76, 22.44], [4.44, 5.76, 22.43], [0.0, 1.56, 22.86], [2.99, 5.36, 23.48], [5.04, 0.29, 23.65], [0.91, 0.29, 23.65], [2.96, 2.27, 23.87], [5.94, 3.04, 23.97], [2.96, 3.96, 24.59], [4.38, 2.77, 24.76], [1.55, 2.93, 24.85], [6.04, 5.49, 24.41], [2.06, 0.98, 24.78], [3.87, 0.99, 24.77], [0.85, 8.77, 7.01], [5.11, 8.77, 7.02], [0.02, 11.01, 7.16], [4.58, 7.0, 7.06], [1.38, 7.01, 7.06], [2.98, 12.58, 7.3], [2.98, 6.88, 7.59], [0.0, 7.6, 7.94], [3.89, 9.58, 7.99], [2.07, 9.58, 7.99], [2.98, 11.12, 8.23], [2.98, 8.31, 8.81], [4.43, 10.69, 9.27], [1.53, 10.69, 9.27], [0.0, 11.46, 9.4], [1.46, 13.1, 9.36], [4.49, 13.1, 9.36], [0.0, 8.07, 9.7], [1.51, 8.96, 9.66], [4.44, 8.96, 9.66], [2.98, 11.4, 10.08], [2.98, 8.57, 10.65], [2.06, 10.12, 10.92], [3.9, 10.12, 10.92], [5.95, 12.15, 11.01], [2.98, 12.98, 10.96], [2.98, 7.23, 11.74], [1.47, 12.76, 11.86], [4.48, 12.76, 11.86], [0.0, 8.47, 11.91], [5.03, 11.0, 12.01], [0.93, 11.0, 12.01], [3.9, 7.08, 13.28], [2.05, 7.08, 13.28], [2.98, 9.61, 13.38], [4.48, 11.92, 13.43], [1.47, 11.92, 13.43], [0.0, 10.85, 13.55], [2.98, 11.74, 14.29], [0.0, 12.53, 14.3], [0.93, 7.94, 14.39], [5.03, 7.94, 14.39], [0.0, 9.47, 14.62], [0.0, 6.67, 15.24], [1.47, 9.09, 15.63], [4.48, 9.09, 15.63], [2.98, 9.96, 15.67], [4.47, 11.52, 15.84], [1.49, 11.52, 15.84], [0.0, 13.08, 16.01], [4.48, 7.36, 16.06], [1.47, 7.36, 16.06], [0.0, 9.78, 16.44], [0.0, 6.98, 17.06], [5.03, 8.51, 17.29], [0.93, 8.51, 17.29], [2.98, 10.51, 17.38], [0.0, 11.3, 17.39], [2.98, 12.2, 18.13], [4.45, 11.13, 18.25], [1.51, 11.13, 18.25], [2.98, 6.84, 18.3], [2.05, 9.37, 18.4], [3.9, 9.37, 18.4], [3.9, 12.04, 19.67], [2.05, 12.04, 19.67], [0.0, 7.98, 19.77], [1.51, 10.29, 19.82], [4.45, 10.29, 19.82], [2.98, 9.22, 19.94], [5.95, 10.11, 20.7], [2.98, 10.89, 20.66], [0.92, 12.94, 20.76], [5.03, 12.94, 20.76], [2.98, 7.86, 21.01], [0.0, 11.65, 21.61], [4.45, 7.49, 22.03], [1.51, 7.5, 22.02], [5.95, 8.37, 22.07], [1.48, 9.94, 22.29], [4.46, 9.94, 22.3], [2.98, 11.52, 22.25], [4.5, 12.35, 22.4], [1.46, 12.36, 22.39], [2.98, 8.16, 22.84], [0.01, 11.96, 23.44], [2.07, 6.91, 23.69], [3.89, 6.91, 23.69], [5.94, 8.91, 23.84], [2.98, 9.62, 23.89], [5.94, 10.59, 24.55], [1.46, 9.53, 24.66], [4.5, 9.56, 24.74], [3.02, 11.94, 24.33], [4.96, 7.73, 24.86], [0.85, 7.74, 24.8], [1.76, 6.85, 37.89], [4.19, 7.22, 37.57], [4.41, 9.05, 36.01], [2.58, 7.53, 35.69], [4.51, 7.48, 34.13], [2.68, 5.96, 33.81], [2.9, 7.8, 32.25], [1.08, 6.28, 31.93], [3.05, 6.23, 30.37], [3.71, 8.5, 30.03], [1.46, 6.53, 28.44], [3.82, 6.93, 28.16], [4.06, 8.72, 26.63], [2.25, 7.25, 26.22], [2.61, 12.5, 37.89], [5.04, 12.87, 37.57], [5.26, 1.51, 36.01], [3.44, -0.01, 35.69], [5.36, -0.06, 34.13], [3.53, 11.62, 33.81], [3.75, 0.26, 32.25], [1.93, 11.93, 31.93], [3.88, 11.89, 30.37], [4.58, 0.98, 30.06], [2.29, 12.19, 28.48], [4.66, 12.65, 28.17], [4.94, 1.22, 26.54], [3.0, 13.13, 26.43], [0.06, 8.73, 37.89], [2.49, 9.1, 37.57], [2.71, 10.93, 36.01], [0.88, 9.42, 35.69], [2.81, 9.37, 34.13], [0.98, 7.85, 33.81], [1.2, 9.68, 32.25], [5.33, 8.16, 31.93], [1.33, 8.11, 30.36], [2.02, 10.38, 30.03], [5.67, 8.43, 28.5], [2.1, 8.84, 28.12], [2.33, 10.6, 26.49], [0.4, 9.28, 26.33], [0.91, 1.2, 37.89], [3.34, 1.56, 37.57], [3.56, 3.4, 36.01], [1.73, 1.88, 35.69], [3.66, 1.83, 34.13], [1.83, 0.31, 33.81], [2.05, 2.14, 32.25], [0.23, 0.63, 31.93], [2.19, 0.58, 30.38], [2.89, 2.89, 30.07], [0.59, 0.86, 28.55], [2.99, 1.38, 28.24], [3.29, 3.15, 26.56], [1.3, 1.68, 26.51], [4.32, 10.62, 37.89], [0.79, 10.98, 37.57], [1.01, 12.82, 36.01], [5.14, 11.3, 35.69], [1.11, 11.25, 34.13], [5.23, 9.73, 33.81], [5.46, 11.57, 32.25], [3.63, 10.05, 31.93], [5.57, 10.0, 30.36], [0.31, 12.26, 30.07], [3.98, 10.34, 28.46], [0.41, 10.76, 28.17], [0.72, 12.54, 26.58], [4.75, 11.11, 26.32], [5.17, 3.08, 37.89], [1.64, 3.45, 37.57], [1.86, 5.28, 36.01], [0.03, 3.76, 35.69], [1.96, 3.71, 34.13], [0.13, 2.19, 33.81], [0.35, 4.03, 32.25], [4.48, 2.51, 31.93], [0.49, 2.48, 30.38], [1.19, 4.77, 30.03], [4.91, 2.77, 28.41], [1.28, 3.24, 28.23], [1.65, 4.88, 26.56], [5.74, 3.49, 26.12], [3.46, 4.97, 37.89], [5.89, 5.33, 37.57], [0.16, 7.17, 36.01], [4.29, 5.65, 35.69], [0.26, 5.6, 34.13], [4.38, 4.08, 33.81], [4.61, 5.91, 32.25], [2.78, 4.39, 31.93], [4.76, 4.35, 30.34], [5.44, 6.61, 30.01], [3.2, 4.67, 28.46], [5.54, 5.06, 28.05], [5.84, 6.93, 26.6], [3.96, 5.47, 26.19]], "largest_force_eV_per_A": 0.143}, "notes_on_the_results": {"warnings": ["Alone, the slab of MgB₇ has states deep in its gap, as a face that isn't fully reconstructed does. Its bare levels, the dipole and the work may therefore be far from a real surface's.", "Relaxation hadn't settled in the joined cell (0.14 eV/Å)."]}, "run_times": ["structure search with the learned potential PET-MAD and D3 (290 atoms): 691 s on 16 vCPUs (AMD EPYC).", "r²SCAN+rVV10 potentials and edges of a bulk crystal in our DFT code (32 atoms): 11 s on 16 vCPUs (Intel Xeon).", "HSE06 band edges of a bulk crystal in our DFT code (32 atoms): 22 s on 16 vCPUs (Intel Xeon).", "r²SCAN+rVV10 relaxation of a slab in our DFT code, 3 runs (290 atoms): 4,357 to 5,389 s each on 60 vCPUs (AMD EPYC).", "r²SCAN+rVV10 single point of a slab in our DFT code (290 atoms): 2,883 s on 60 vCPUs (AMD EPYC).", "r²SCAN+rVV10 relaxation of a slab in our DFT code, 2 runs (98 to 192 atoms): 290 to 497 s each on 16 vCPUs (AMD EPYC, Intel Xeon).", "r²SCAN+rVV10 single point of a slab in our DFT code, 2 runs (98 to 192 atoms): 70 to 181 s each on 16 vCPUs (AMD EPYC, Intel Xeon).", "r²SCAN+rVV10 relaxation of a slab in our DFT code, with no result as it stopped with an error, 6 runs: 1,104 to 1,868 s each on 16 vCPUs (AMD EPYC)."]}